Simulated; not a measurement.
{"formula": "Ba3LaInO6", "space_group": "R-3c", "property": "band gap", "method": {"name": "HSE06, without phonons or spin–orbit coupling, but for the values that name the coupling", "program": "dft"}, "structure": {"cell": {"a": 10.523, "c": 12.231}, "sites": [["Ba", "18e", 0.3638, 0, 0.25], ["La", "6a", 0, 0, 0.25], ["In", "6b", 0, 0, 0], ["O", "36f", 0.0207, 0.1761, 0.3883]], "relaxed_in": "r²SCAN", "starting_structure": "a guess, made by putting other elements into another crystal's structure, and relaxing or resizing it with learned potentials"}, "values": {"band_gap_eV": 4.56, "gap_type": "direct", "valence_top_at": "Γ", "conduction_bottom_at": "Γ", "least_direct_gap_eV": 4.56, "band_gap_with_spin_orbit_eV": 4.56}, "ground_state": {"method": "r²SCAN", "program": "dft", "energy_above_hull_meV_per_atom": 0, "band_gap_eV": 3.63, "magnetic_order": "none"}, "notes_on_the_results": {"notes": ["Spin–orbit coupling doesn't change the gap in r²SCAN on this structure, and so is taken not to change HSE06's."], "on_the_method": {"known_error": "In our tests on crystals other than halides to which it gave 4 to 6 eV, HSE06 missed 14 measured band gaps by 0.4 eV on average, nearly always too narrow, and 28 edges of absorption by as much, either way."}}, "run_times": {"this_property": ["HSE06 single point with band energies (22 atoms, 3×3×3 k-mesh, bands at 4 k-points): 43 s on 16 vCPUs (AMD EPYC).", "r²SCAN+SOC single point with band energies (22 atoms, 32 k-points, with a search for the band edges over many further k-points): 26 s on 16 vCPUs (AMD EPYC).", "Together these used 18 vCPU-minutes.", "Of these, the runs added for a study of the band edges with spin–orbit coupling (methods run: r²SCAN+SOC) used 6.9 vCPU-minutes.", "A calculation may also rest on runs that weren't added for it."]}}